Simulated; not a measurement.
{"property": "local vibrational modes of a defect", "host": "orthorhombic Si₂N₂O", "formula": "Si2N2O", "defect": "C on a site of N paired with an interstitial H", "symbol": "C_N–H_i", "charge": "0", "space_group_of_the_host": "Cmc2_1", "series": ["Local modes of an interstitial H paired with another defect, in orthorhombic Si₂N₂O", "Local modes of C_N–H_i in orthorhombic Si₂N₂O, by charge", "Local modes of C_N–H_i(0) across hosts"], "method": "Every value is calculated by DFT, and not measured, in the plane-wave PAW program VASP 6.6.1, and is in the meta-GGA r²SCAN unless it's under another method's name. The cell has 80 sites, on the lattice of r²SCAN in our DFT code, with one mean-value k-point, a cutoff of 500 eV and the PAW files C_GW_new, H_GW, N_GW_new, O_GW_new and Si. Each run began with a rough one in PBEsol. The form and spin that it starts from were the lowest at this charge in HSE06, in a search of many sites, shapes and spins in our DFT code, on an earlier build, in which this charge is stable for some Fermi levels. That leaves out states whose carrier spreads into the host's bands. Such a search misses a lower form in about 4% of cases. r²SCAN relaxed that start, and moved each light atom (H#1 and C#2) by ±0.02 Å along three axes. The other force constants began as the perfect supercell's in r²SCAN, with guessed springs for new bonds. Those that a local mode needs were then calculated, by further moves along it, until at least 95% of it lay along calculated moves. That analysis is by our own code. To compare methods, the screened hybrid HSE06 and the GGAs PBEsol and RPBE were each set to relax the defect in that cell, and to move it there along the highest of those modes, up to three (only the highest of a degenerate set), allowing for a small change in their shape. All keep that one lattice. Each method's own would change its values. A stretch's anharmonic levels solve Schrödinger's equation on r²SCAN's curve along that mode alone. That leaves out its coupling to bends, rotation and the neighbours' own motion, which matters most for H between two atoms or in a strong hydrogen bond. There is no dispersion term, spin–orbit coupling, temperature or zero-point expansion of the lattice.", "lab_check": "For modes of H, r²SCAN passed a check against 43 measured lines, mostly stretches, in Si, Ge, III–V and II–VI compounds and oxides. Taking the anharmonic fundamental where one is given, it was 3.3% off on average and 12% at worst, and its changes between defects in one host were 15% off, with the right sign in all 61 that were over 3%. Ten of those stretches have only a harmonic value, which was 5% too high on average. With the same anharmonic shifts, HSE06 was about 4% off (mostly too high), PBEsol 6% (mostly too low) and RPBE 3%. For modes of heavier atoms, r²SCAN passed a check against 45 measured lines in semiconductors, with none in an oxide. It found no mode for one. Its harmonic values of the rest were 2.0% off on average and 9% at worst, and its changes between defects in one host were 8% off, with the right sign in 269 of the 270 that were over 3%. HSE06 was about 2% off, and PBEsol and RPBE 3 to 4% too low. Over both H and heavier atoms, 45 isotope shifts were 4.6% off. Most of the measured lines were read in abstracts, reviews and tables, and no mode in a gap of the host's bands was among them.", "known_error": "In 95 defects in oxides, nitrides and other crystals with wide gaps, a cell of about twice this size changed local modes by 0.5% on average and 2.6% at most, but for one that relaxed otherwise. A 2×2×2 k-mesh changed those of about 120 defects by 0.2% on average and 3% at most. Harder PAW files at 950 eV changed 115 defects' modes by 0.5% on average and 7% at most. Moving every atom changed three defects' by at most 0.2%. A mode near a band's edge can count as local in one cell and not in another, and one can be missed if it's weakly localised, above all in a gap, or if it lies mostly on a displaced neighbour. Under 1,000 cm⁻¹ HSE06's values, which come from its forces, are now and then rough. ", "definitions": "A local mode here lies outside the perfect crystal's phonon bands (over 1% above their top, or in a gap and 2.5% clear of them), and has at least 30% of its kinetic energy on the light atoms and their neighbours. The defect's other atoms may have modes of their own, which are given apart, and only where they were calculated and lie over 2% above the bands. The point group is that of the atoms within about 3 Å of the defect, to 0.05 Å. Modes that it makes degenerate are given as one, at their mean, since the cell's shape and its k-points can split them, and can lower the point group too. Wavenumbers are harmonic unless they're called anharmonic, and are for each element's commonest isotope. Whether a mode shows in infrared absorption or Raman scattering isn't calculated. A light atom's force constants and own wavenumbers are with every other atom held, along its three principal axes, and aren't lines of a spectrum. Its quartiles are those of the wavenumbers among which its kinetic energy along that axis is shared once all atoms move. Inside the host's bands these are rough, since they rest mostly on the perfect crystal's force constants, and are no sharp lines. A small v is a vacancy.", "structure_in_r²SCAN": {"shape": "One H lies between the sites, with 1 C at 1.10 Å, 3 Si at 2.28 to 2.33 Å, 3 O at 2.59 to 2.72 Å and 1 N at 2.72 Å. One C lies on a 3-fold site of N, with 1 H at 1.10 Å and 3 Si at 1.82 to 1.83 Å. Those two atoms are 1.10 Å apart.", "point_group": "C1", "atoms_Å": {"H#1": "0.000 0.000 0.000", "C#2": "-0.937 0.492 0.315", "Si#3": "-0.781 0.431 2.125", "Si#4": "-2.143 -0.679 -0.398", "Si#5": "-0.768 2.165 -0.408"}, "largest_force_left_eV/Å": 0.005}, "electrons_in_r²SCAN": {"net_spin_μB": 0, "least_gap_within_one_spin_at_the_k_point_eV": 6.23, "energies_of_other_net_spins_above_it_unrelaxed_eV": {"2 μB": 6.19}}, "top_of_the_host's_phonon_bands_in_r²SCAN": "1209 cm⁻¹, from the force constants of a perfect cell of 160 sites. Those lack the long-range field of the longest longitudinal optical waves, which may lie higher, or in a gap. Without that field a gap among the optical bands can also close, and a mode in it then isn't listed.", "local_modes": [{"r²SCAN_wavenumber_cm⁻¹": 2976, "degeneracy": 1, "lies": "146% above the host's phonon bands", "motion": "It mainly stretches C#2–H#1.", "shares_of_its_kinetic_energy": {"H#1": 0.93, "C#2": 0.07}, "moves_for_a_longest_of_1": {"H#1": "0.85 -0.44 -0.28", "C#2": "-0.07 0.04 0.02"}, "changes_of_bonds_with_those_moves": {"H#1–C#2": 1.08}, "isotopes_in_r²SCAN": [{"change": "D in place of H at H#1", "wavenumber_cm⁻¹": 2180, "shift_cm⁻¹": -795.8, "ratio_of_H's_to_D's": 1.365}, {"change": "¹³C in place of ¹²C at C#2", "wavenumber_cm⁻¹": 2968, "shift_cm⁻¹": -8.1}], "anharmonic_in_r²SCAN": {"fundamental_cm⁻¹": 2858, "change_from_the_harmonic_%": -4.0, "first_overtone_cm⁻¹": 5598, "fundamental_with_D_cm⁻¹": 2117, "ratio_of_H's_to_D's": 1.35, "change_in_C#2–H#1_in_Å_and_energy_in_eV": ["-0.281 2.158", "-0.140 0.395", "0.000 0.000", "0.140 0.231", "0.281 0.727", "0.421 1.308"]}, "by_method_cm⁻¹": {"r²SCAN": 2976, "HSE06": 3011, "PBEsol": 2902, "RPBE": 2967}, "methods'_range_as_%_of_their_mean": 3.7}], "light_atoms_in_r²SCAN": [{"atom": "H#1", "neighbours_Å": {"C#2": 1.104}, "principal_axes": [{"axis": "-0.85 0.44 0.28", "force_constant_eV/Å²": 30.6, "own_wavenumber_cm⁻¹": 2872, "quartiles_cm⁻¹": [2980, 2980, 2980]}, {"axis": "0.51 0.59 0.63", "force_constant_eV/Å²": 3.78, "own_wavenumber_cm⁻¹": 1010, "quartiles_cm⁻¹": [890, 1080, 1090]}, {"axis": "-0.11 -0.68 0.73", "force_constant_eV/Å²": 3.5, "own_wavenumber_cm⁻¹": 972, "quartiles_cm⁻¹": [870, 1020, 1080]}], "harmonic_zero_point_energy_saved_by_D_meV": 86}, {"atom": "C#2", "neighbours_Å": {"H#1": 1.104, "Si#3": 1.818, "Si#4": 1.826, "Si#5": 1.83}, "principal_axes": [{"axis": "-0.67 0.60 0.44", "force_constant_eV/Å²": 39.1, "own_wavenumber_cm⁻¹": 941, "quartiles_cm⁻¹": [440, 520, 690]}, {"axis": "0.71 0.69 0.14", "force_constant_eV/Å²": 35.9, "own_wavenumber_cm⁻¹": 901, "quartiles_cm⁻¹": [720, 890, 1080]}, {"axis": "0.22 -0.41 0.89", "force_constant_eV/Å²": 35.5, "own_wavenumber_cm⁻¹": 897, "quartiles_cm⁻¹": [870, 890, 1080]}]}], "bonds_by_method_Å": {"H#1–C#2": {"r²SCAN": 1.104, "HSE06": 1.103, "PBEsol": 1.116, "RPBE": 1.106}}, "host_crystal": {"primitive_cell_Å": ["0.0000 0.0000 4.8559", "4.4423 2.7505 0.0000", "-4.4423 2.7505 0.0000"], "supercell_matrices": {"80 sites": [[0, 2, 0], [1, -1, -2], [-2, 1, 0]]}}, "run_times": ["r²SCAN relaxation, force constants and local modes, in VASP, in the small cell (81 atoms): 1,445 s on 16 vCPUs (AMD EPYC).", "HSE06 relaxation and displacements, in VASP, in the small cell (81 atoms): 736 s on 32 vCPUs (AMD EPYC).", "PBEsol relaxation and displacements, in VASP, in the small cell (81 atoms): 275 s on 16 vCPUs (AMD EPYC).", "RPBE relaxation and displacements, in VASP, in the small cell (81 atoms): 185 s on 16 vCPUs (AMD EPYC).", "r²SCAN single point at another spin, in VASP, in the small cell (81 atoms): 142 s on 16 vCPUs (AMD EPYC)."]}